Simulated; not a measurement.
{"property": "energy of slip along a plane", "host": "CoSi2", "host_structure": "fluorite-type", "slip": "slip by 1/2[1 -1 0] on (1 1 0)", "series": ["The slip by 1/2[1 -1 0] on (1 1 0) in fluorite-type crystals", "Slip in fluorite-type CoSi2"], "definition": "It's the generalised stacking-fault energy: the excess over the perfect crystal, for each unit of area, as the crystal above a plane slips on that below. Its highest value is the unstable fault energy, and isn't a dislocation's Peierls barrier. On the straight path the atoms and the cell relax only along the normal. Its second half mirrors its first. On the free path they also relax sideways, at right angles to the vector. No atom relaxes along the vector, and the plane keeps its smallest cell, so a lower route may exist. Where the plane has unlike gaps between its layers of atoms, the curve is for one of them, which the structure shows.", "method": "r²SCAN, with plane waves and PAW, in a leaning periodic cell of 36 atoms with no vacuum, and one slip plane in its 23 Å. The learned potential PET-MAD mapped 143 shifts, up to 1.3 Å to either side of the straight path. Its lowest route gave the free path's starts. The plane waves faded out smoothly about a cutoff of 510 eV, with Gaussian smearing of 0.2 eV, and energies are taken to zero width. It was relaxed on 9×6×1 (generalised) k-points, and its energy is on 15×11×2 (generalised). The DFT code's search for lower electronic states ran on each final structure, on the coarser mesh, and included magnetic ones. PBEsol, RPBE and LDA repeated the highest points as single points on r²SCAN's structures, at 390, 390 and 390 eV. The structures were scaled by 0.999 for PBEsol, 1.014 for RPBE and 0.992 for LDA, which brings the pure host to that functional's own volume. There is no spin–orbit coupling, and no vibration or temperature. Neighbours are listed out to 2.81 Å, or to 1.22 times the nearest one's distance if that is more.", "known_errors": "The energy of slip hasn't been checked against measurements. Cells half as long again moved six curves' tops by 0.3% on average. A search on a wider grid, with about four times the points, found no lower unbroken path for any of 20 curves drawn at random.", "geometry_r2SCAN": {"vector_in_the_printed_cells_ang": [3.759, 0.0, 0.0], "its_length_ang": 3.759, "gap_between_the_atomic_planes_ang": 1.879}, "straight_path": {"highest_energy_mJ_per_m2": {"r2SCAN": 1865, "PBEsol": 1800, "RPBE": 1547, "LDA": 1940}, "agreement": "The methods agree on the sign. They span 393, or 22% of their mean size.", "its_share_of_the_vector": 0.5, "steepest_slope_r2SCAN_GPa": 15.43, "curve_r2SCAN": {"share_of_the_vector": [0.071, 0.143, 0.214, 0.286, 0.357, 0.429, 0.5], "energy_mJ_per_m2": [109, 360, 663, 1038, 1443, 1751, 1865], "restoring_stress_GPa": [7.49, 10.54, 12.6, 15.29, 14.13, 8.26, 0.0], "expansion_along_the_normal_ang": [0.01, 0.03, 0.06, 0.1, 0.14, 0.18, 0.19], "shortest_distance_across_the_plane_ang": ["Si–Co 2.33", "Si–Co 2.38", "Si–Si 2.39", "Si–Si 2.35", "Si–Si 2.33", "Si–Si 2.33", "Si–Si 2.33"]}, "at_the_highest_point_r2SCAN": {"on_the_coarser_mesh_mJ_per_m2": 1923, "nearest_inequivalent_atoms": [{"element": "Si", "height_ang": -2.79, "neighbours_ang": "1 Co at 2.273, 2 Co at 2.302, 1 Co at 2.425, 2 Si at 2.574, 2 Si at 2.658, 2 Si at 2.663", "bader_charge_e": 0.59}, {"element": "Co", "height_ang": -2.76, "neighbours_ang": "2 Si at 2.182, 4 Si at 2.302, 2 Si at 2.331", "bader_charge_e": -1.3}, {"element": "Si", "height_ang": -1.03, "neighbours_ang": "1 Co at 2.182, 2 Co at 2.318, 1 Si at 2.331, 2 Si at 2.574, 2 Si at 2.658", "bader_charge_e": 0.36}, {"element": "Co", "height_ang": -0.76, "neighbours_ang": "4 Si at 2.318, 2 Si at 2.425", "bader_charge_e": -0.59}, {"element": "Co", "height_ang": 1.03, "neighbours_ang": "4 Si at 2.318, 2 Si at 2.425", "bader_charge_e": -0.59}, {"element": "Si", "height_ang": 1.3, "neighbours_ang": "1 Co at 2.182, 2 Co at 2.318, 1 Si at 2.331, 2 Si at 2.574, 2 Si at 2.658", "bader_charge_e": 0.36}], "cell_ang": [[3.759, 0.0, 0.0], [0.0, 5.316, 0.0], [-1.879, 0.0, 22.742]], "atoms_ang": ["Co 1.879 2.658 0.895", "Si 0.000 3.987 0.898", "Si 0.000 1.329 0.898", "Co 0.000 0.000 2.780", "Si 1.879 1.329 2.775", "Si 1.879 3.987 2.775", "Co 1.879 2.658 4.649", "Si 0.000 3.987 4.663", "Si 0.000 1.329 4.663", "Co 0.000 0.000 6.561", "Si 1.879 1.329 6.518", "Si 1.879 3.987 6.518", "Co 1.879 2.658 8.432", "Si 0.000 3.987 8.404", "Si 0.000 1.329 8.404", "Co 0.000 0.000 10.433", "Si 1.879 1.329 10.163", "Si 1.879 3.987 10.163", "Co 0.000 2.658 12.224", "Si 1.879 3.987 12.494", "Si 1.879 1.329 12.494", "Co 1.879 0.000 14.224", "Si 0.000 1.329 14.253", "Si 0.000 3.987 14.253", "Co 0.000 2.658 16.096", "Si 1.879 3.987 16.139", "Si 1.879 1.329 16.139", "Co 1.879 0.000 18.008", "Si 0.000 1.329 17.994", "Si 0.000 3.987 17.994", "Co 0.000 2.658 19.877", "Si 1.879 3.987 19.882", "Si 1.879 1.329 19.882", "Co 1.879 0.000 21.762", "Si 0.000 1.329 21.759", "Si 0.000 3.987 21.759"]}}, "free_path": {"highest_energy_mJ_per_m2": {"r2SCAN": 1248, "PBEsol": 1183, "RPBE": 1060, "LDA": 1269}, "agreement": "The methods agree on the sign. They span 209, or 18% of their mean size.", "its_share_of_the_vector": 0.5, "curve_r2SCAN": {"share_of_the_vector": [0.071, 0.143, 0.214, 0.286, 0.357, 0.429, 0.5, 0.571, 0.643, 0.714, 0.786, 0.857, 0.929], "energy_mJ_per_m2": [112, 358, 645, 951, 1178, 1232, 1248, 1232, 1178, 951, 645, 358, 112], "restoring_stress_GPa": [7.4, 10.26, 11.12, 11.07, 3.52, 1.15, 0.0, -1.15, -3.52, -11.07, -11.12, -10.26, -7.4], "expansion_along_the_normal_ang": [0.03, 0.05, 0.08, 0.11, 0.12, 0.12, 0.14, 0.12, 0.12, 0.11, 0.08, 0.05, 0.03], "move_to_the_side_ang": [0.0, -0.01, 0.19, 0.45, 0.94, 1.07, 1.13, 1.07, 0.94, 0.45, 0.19, -0.01, 0.0], "shortest_distance_across_the_plane_ang": ["Si–Co 2.32", "Si–Co 2.38", "Si–Si 2.36", "Si–Si 2.36", "Si–Co 2.43", "Co–Co 2.41", "Co–Co 2.38", "Co–Co 2.41", "Si–Co 2.43", "Si–Si 2.36", "Si–Si 2.36", "Si–Co 2.38", "Si–Co 2.32"]}, "at_the_highest_point_r2SCAN": {"on_the_coarser_mesh_mJ_per_m2": 1283, "nearest_inequivalent_atoms": [{"element": "Si", "height_ang": -2.82, "neighbours_ang": "1 Co at 2.294, 2 Co at 2.325, 1 Co at 2.330, 2 Si at 2.564, 1 Si at 2.600, 2 Si at 2.682, 1 Si at 2.717", "bader_charge_e": 0.59}, {"element": "Si", "height_ang": -1.08, "neighbours_ang": "1 Co at 2.240, 2 Co at 2.306, 1 Si at 2.515, 1 Si at 2.531, 2 Si at 2.564, 1 Si at 2.577, 1 Si at 2.742", "bader_charge_e": 0.28}, {"element": "Si", "height_ang": -0.97, "neighbours_ang": "1 Co at 2.223, 2 Co at 2.353, 1 Si at 2.442, 1 Si at 2.516, 1 Si at 2.577, 2 Si at 2.665, 2 Co at 2.708, 1 Si at 2.742", "bader_charge_e": 0.43}, {"element": "Co", "height_ang": -0.91, "neighbours_ang": "2 Si at 2.306, 1 Si at 2.325, 1 Si at 2.330, 2 Si at 2.353, 1 Co at 2.376, 2 Si at 2.707", "bader_charge_e": -0.74}, {"element": "Co", "height_ang": 0.97, "neighbours_ang": "2 Si at 2.306, 1 Si at 2.325, 1 Si at 2.330, 2 Si at 2.353, 1 Co at 2.376, 2 Si at 2.708", "bader_charge_e": -0.74}, {"element": "Si", "height_ang": 1.14, "neighbours_ang": "1 Co at 2.240, 2 Co at 2.306, 1 Si at 2.516, 1 Si at 2.531, 2 Si at 2.564, 1 Si at 2.577, 1 Si at 2.743", "bader_charge_e": 0.29}], "cell_ang": [[3.759, 0.0, 0.0], [0.0, 5.316, 0.0], [-1.879, 1.126, 22.689]], "atoms_ang": ["Co 1.879 2.753 0.879", "Si 0.000 4.086 0.878", "Si 0.000 1.422 0.880", "Co 0.000 5.410 2.761", "Si 1.879 1.426 2.760", "Si 1.879 4.084 2.756", "Co 1.879 2.758 4.638", "Si 0.000 4.086 4.646", "Si 0.000 1.428 4.639", "Co 0.000 5.419 6.527", "Si 1.879 1.431 6.515", "Si 1.879 4.081 6.519", "Co 1.879 2.755 8.405", "Si 0.000 4.103 8.391", "Si 0.000 1.387 8.429", "Co 0.000 5.370 10.341", "Si 1.879 1.381 10.173", "Si 1.879 3.956 10.276", "Co 0.000 3.922 12.225", "Si 1.879 5.337 12.290", "Si 1.879 2.596 12.393", "Co 1.879 1.222 14.161", "Si 0.000 2.590 14.137", "Si 0.000 5.189 14.174", "Co 0.000 3.873 16.039", "Si 1.879 5.211 16.047", "Si 1.879 2.545 16.050", "Co 1.879 1.218 17.928", "Si 0.000 2.549 17.927", "Si 0.000 5.206 17.920", "Co 0.000 3.882 19.805", "Si 1.879 5.208 19.810", "Si 1.879 2.550 19.806", "Co 1.879 1.224 21.687", "Si 0.000 2.555 21.686", "Si 0.000 5.207 21.688"]}}, "perfect_crystal_r2SCAN": {"space_group": "Fm-3m (225)", "unstrained_cell_to_which_the_indices_refer": {"a_ang": 5.316, "b_ang": 5.316, "c_ang": 5.316, "alpha": 90.0, "beta": 90.0, "gamma": 90.0}, "bulk_modulus_at_fixed_shape_and_sites_GPa": 197, "atoms": [{"element": "Co", "neighbours_ang": "8 Si at 2.302", "bader_charge_e": -1.16}, {"element": "Si", "neighbours_ang": "4 Co at 2.302, 6 Si at 2.658", "bader_charge_e": 0.58}]}, "run_times": ["r²SCAN relaxation of the perfect crystal, in the DFT code (3 atoms): 17 s on 8 vCPUs (AMD EPYC).", "a search of paths of slip on the learned potential PET-MAD (21 atoms): 73 s on 16 vCPUs (AMD EPYC).", "r²SCAN single points of the perfect crystal, in the DFT code (36 atoms): 124 s on 8 vCPUs (AMD EPYC).", "r²SCAN relaxations and single points along a slip, in the DFT code, 21 runs (36 atoms): 104 to 337 s each on 16 vCPUs (AMD EPYC).", "PBEsol search for the perfect crystal's volume, in the DFT code (3 atoms): 5 s on 8 vCPUs (AMD EPYC).", "PBEsol single points on r²SCAN's structures, in the DFT code (36 atoms): 161 s on 16 vCPUs (AMD EPYC).", "RPBE search for the perfect crystal's volume, in the DFT code (3 atoms): 7 s on 8 vCPUs (AMD EPYC).", "RPBE single points on r²SCAN's structures, in the DFT code (36 atoms): 147 s on 16 vCPUs (AMD EPYC).", "LDA search for the perfect crystal's volume, in the DFT code (3 atoms): 8 s on 8 vCPUs (AMD EPYC).", "LDA single points on r²SCAN's structures, in the DFT code (36 atoms): 128 s on 16 vCPUs (AMD EPYC)."]}